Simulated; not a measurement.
{"property": "segregation of a dopant, solute or vacancy to a planar fault", "host": "AlP", "host_structure": "zinc-blende", "fault": "intrinsic stacking fault on (1 1 1)", "guest": "In on a site of Al, neutral", "series": ["Guests on sites of Al at the intrinsic stacking fault on (1 1 1) in zinc-blende AlP"], "definition": "A segregation energy is that of the cell with the guest at a site, less that with it at the reference, 12.3 Å from the fault's middle. A negative one means that the fault binds the guest. The record is for this charge alone, which needn't be the stable one.", "method": "r²SCAN in VASP 6.6.1, with plane waves and PAW, in a fixed periodic cell of 192 sites, in which the faults lie 25 Å apart and the guest 13.4 Å from its images. The learned potential PET-MAD, which knows no charge, relaxed 24 starts, with the guest or its neighbours pushed off each site. r²SCAN relaxed every atom, from each ideal site, shaken and without symmetry. It took the PAW files P, Al and In_d, and our own optimiser moved the atoms. Any Bader charges are critic2's, on VASP's grid, and any moments are within the PAW spheres. The plane waves had a cutoff of 350 eV, with Gaussian smearing of 0.01 eV, and energies are taken to zero width. The k-mesh was 2×2×1, shifted off Γ. Each final structure was run with and without spin, unless it had closed shells and a gap of over 0.4 eV, and the lower state kept. HSE06 and PBEsol repeated the main sites as single points on r²SCAN's structures, at 350 and 350 eV. The structures were scaled by 1.000 for PBEsol, which brings the pure host to that functional's own volume. HSE06 began from r²SCAN's spin, at the one k-point (¼, ¼, ¼) and with a coarser grid for the orbitals, and its energies add r²SCAN's change from those to its own mesh and grid. There is no spin–orbit coupling, and no vibration or temperature. Neighbours are listed out to 2.89 Å, or to 1.22 times the nearest one's distance if that is more. The clean fault's and the perfect crystal's values are from smaller cells, with their own meshes and cutoffs.", "known_errors": "No segregation energy has been checked against a measurement. Wider or longer cells moved ten guests' energies by 0.003 eV (3%) on average, and at most by 0.019. A search with about three times the starts, and harder shakes, changed one of 32 cases drawn at random by over 0.01 eV: an interstitial H, by 0.08. None of those guests had a lone pair. Any checks and tests that are quoted were made in another program, our DFT code, on like cells. On 33 cases in semiconductors, the two programs' segregation energies differed on average by 0.005 eV (2%) in r²SCAN and 0.004 (2%) in HSE06, and at most by 0.04 of 1.5 eV.", "segregation_energy_on_the_site_nearest_the_fault's_middle_eV": {"r2SCAN": -0.017, "HSE06": -0.013, "PBEsol": -0.009}, "agreement": "A method is within 0.01 of zero, so the sign is unsure. They span 0.008, or 62% of their mean size.", "lowest_site_near_the_fault": {"height_ang": -2.77, "segregation_energy_eV": {"r2SCAN": -0.019, "HSE06": -0.017, "PBEsol": -0.015}}, "sites": [{"height_ang": 0.4, "segregation_energy_eV": {"r2SCAN": -0.017, "HSE06": -0.013, "PBEsol": -0.009}, "r2SCAN": {"without_the_guest": {"stacking": "hexagonal", "neighbours_ang": "3 P at 2.371, 1 P at 2.377"}, "neighbours_ang": "4 P at 2.519", "move_off_the_site_ang": 0.01, "bader_charge_e": 0.9, "gap_on_a_mesh_that_misses_the_band_edges_eV": 2.21}}, {"height_ang": -2.77, "segregation_energy_eV": {"r2SCAN": -0.019, "HSE06": -0.017, "PBEsol": -0.015}, "r2SCAN": {"without_the_guest": {"stacking": "hexagonal", "neighbours_ang": "3 P at 2.371, 1 P at 2.377"}, "neighbours_ang": "4 P at 2.517", "move_off_the_site_ang": 0.0, "bader_charge_e": 0.9, "gap_on_a_mesh_that_misses_the_band_edges_eV": 2.22}}, {"height_ang": 3.56, "segregation_energy_eV": {"r2SCAN": 0.004}, "r2SCAN": {"without_the_guest": {"stacking": "cubic", "neighbours_ang": "4 P at 2.369"}, "neighbours_ang": "4 P at 2.515", "move_off_the_site_ang": 0.01, "bader_charge_e": 0.9, "gap_on_a_mesh_that_misses_the_band_edges_eV": 2.21}}, {"height_ang": -5.94, "segregation_energy_eV": {"r2SCAN": 0.002}, "r2SCAN": {"without_the_guest": {"stacking": "cubic", "neighbours_ang": "4 P at 2.369"}, "neighbours_ang": "4 P at 2.514", "move_off_the_site_ang": 0.0, "bader_charge_e": 0.9, "gap_on_a_mesh_that_misses_the_band_edges_eV": 2.24}}, {"height_ang": 9.88, "segregation_energy_eV": {"r2SCAN": 0.0}, "r2SCAN": {"without_the_guest": {"stacking": "cubic", "neighbours_ang": "4 P at 2.369"}, "neighbours_ang": "4 P at 2.515", "move_off_the_site_ang": 0.0, "bader_charge_e": 0.9, "gap_on_a_mesh_that_misses_the_band_edges_eV": 2.24}}, {"height_ang": -12.26, "role": "the reference", "stands_at_eV": 0.0, "r2SCAN": {"without_the_guest": {"stacking": "cubic", "neighbours_ang": "4 P at 2.369"}, "neighbours_ang": "4 P at 2.515", "move_off_the_site_ang": 0.0, "bader_charge_e": 0.9, "gap_on_a_mesh_that_misses_the_band_edges_eV": 2.25}}], "change_in_the_fault's_energy_for_each_percent_of_those_sites_mJ_per_m2": {"about": "It's an estimate for dilute guests spread at random, with no segregation. One part sums the energies on the 4 atomic planes of Al nearest the fault, and is uncertain by about 0.2, from the reference alone. The other is from the fault's own stress, as each per cent changes the lattice by +0.072%, taken as alike along all axes.", "r2SCAN": 0.0, "its_parts": {"from_the_sites": -0.4, "from_the_lattice": 0.3}}, "relaxation_volume_at_the_reference_from_the_cell's_pressure_r2SCAN_ang3": 8.8, "clean_fault_r2SCAN": {"energy_mJ_per_m2": 22.9, "expansion_along_the_normal_ang": 0.022, "volume_for_each_site_ang3": 20.5}, "perfect_crystal_r2SCAN": {"space_group": "F-43m (216)", "unstrained_cell_to_which_the_indices_refer": {"a_ang": 5.472, "b_ang": 5.472, "c_ang": 5.472, "alpha": 90.0, "beta": 90.0, "gamma": 90.0}, "bulk_modulus_at_fixed_shape_and_sites_GPa": 91, "unstrained_gap_on_its_own_denser_mesh_eV": 1.92}, "structures_r2SCAN": {"about": "The atoms are those nearest the guest, in Å from it, with z along the fault's normal.", "cell_ang": [[11.608, -6.702, 0.0], [0.0, 13.404, 0.0], [0.0, 0.0, 25.297]], "at_a_height_of_0.4_ang": ["In 0.000 0.000 0.000", "P -0.001 0.000 2.518", "P -2.053 -1.184 -0.853", "P 0.000 2.370 -0.853", "P 2.052 -1.185 -0.854", "Al 1.955 -3.379 -0.013", "Al 3.904 -0.003 -0.013", "Al -1.956 -3.379 -0.013", "Al -1.949 3.383 -0.013", "Al 1.949 3.384 -0.013", "Al -3.905 -0.003 -0.013", "Al -1.955 -1.128 3.188", "Al 0.001 2.258 3.188", "Al 1.954 -1.127 3.188", "Al -1.953 -1.127 -3.212", "Al 0.000 2.256 -3.212", "Al 1.952 -1.127 -3.213", "P 0.000 0.001 -3.965"], "at_the_reference": ["In 0.000 0.000 0.000", "P 2.053 1.183 -0.841", "P 0.003 -2.369 -0.841", "P -2.050 1.185 -0.843", "P 0.003 -0.001 2.517", "Al -3.901 0.002 -0.005", "Al -1.952 3.379 -0.005", "Al -1.947 -3.383 -0.005", "Al 1.957 3.379 -0.005", "Al 3.906 0.003 -0.005", "Al 1.953 -3.383 -0.004", "Al -1.951 -1.128 3.191", "Al 0.002 2.254 3.191", "Al 1.955 -1.128 3.191", "Al 0.003 -2.257 -3.193", "Al -1.952 1.128 -3.195", "Al 1.957 1.128 -3.193"]}, "run_times": ["r²SCAN relaxation of the perfect crystal, in VASP (2 atoms): 87 s on 16 vCPUs (Intel Xeon).", "r²SCAN relaxation of a fault, with single points of it and of the perfect crystal, in VASP (16 atoms): 332 s on 32 vCPUs (AMD EPYC).", "a search of a guest's sites and forms on the learned potential PET-MAD (192 atoms): 148 s on 16 vCPUs (AMD EPYC).", "r²SCAN runs of the wide cell without a guest, in VASP, 2 runs (192 atoms): 758 to 2,170 s each on 32 vCPUs (AMD EPYC).", "r²SCAN relaxation and single point of a guest at one site, in VASP, 6 runs (192 atoms): 1,097 to 2,207 s each on 32 vCPUs (AMD EPYC, Intel Xeon).", "HSE06 single points on r²SCAN's structures, in VASP, 3 runs (192 atoms): 1,162 to 3,404 s each on 32 vCPUs (AMD EPYC, Intel Xeon).", "PBEsol search for the perfect crystal's volume, in VASP (2 atoms): 7 s on 16 vCPUs (Intel Xeon).", "PBEsol single points on r²SCAN's structures, in VASP, 3 runs (192 atoms): 153 to 199 s each on 32 vCPUs (AMD EPYC, Intel Xeon)."]}